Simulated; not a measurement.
{"property": "how strain changes a point defect's energies", "host": "monoclinic ZrO2", "formula": "ZrO2", "defect": "Mg on a site of Zr paired with Si on a site of Zr", "symbol": "Mg_Zr–Si_Zr", "method": "Plane-wave PAW DFT, in a supercell of 144 sites with one k-point away from Γ, Gaussian smearing of 0.01 eV and no symmetry, at 0 K and without vibrations, dispersion or spin–orbit coupling. Each charge starts from its own lowest site, structure and spin, which a search of many sites, rebonded shapes and random moves had found in r²SCAN and HSE06, without strain and with an older build. HSE06 relaxed the atoms to 0.005 eV/Å without strain, and to 0.01 at each strain of the series. DD-r²SCAN and r²SCAN each moved the atoms again, without strain. Each method has its own lattice and elastic constants, and its cutoff's middle is 510 eV in HSE06, 570 eV in DD-r²SCAN and 570 eV in r²SCAN. DD-r²SCAN is a dielectric-dependent global hybrid on r²SCAN, whose 20.6% of exact exchange is the inverse of r²SCAN's optical permittivity. Each relaxed cell was searched for lower electronic states. A strained one starts from the unstrained structure and magnetic order, so another form may come lower under strain. Dipoles come from the stress less the perfect supercell's, averaged over the defect's own symmetry. Charged formation energies have Kumagai and Oba's correction, with r²SCAN's static permittivity and its slope in the strain. Their dipoles take the band edge's own slope, in place of the program's estimated offset.", "known_error": "Against measurements, and as a share of their mean size, HSE06 missed the volumes of 12 dopants in Si, Ge, GaAs and diamond by 20% on average, the pressure shifts of 16 levels in Si, Ge, GaAs and InP by 19%, and the traceless dipoles of 6 defects in Si and diamond by 26%, with every clear sign right. Most of those levels' shifts are largely the band's own. No other host was checked, and so no oxide or nitride.", "definitions": "Strain and stress are positive in tension. The conventional cell's a lies along x and its b in the plane of x and y, and tensors are listed as xx, yy, zz, yz, xz and xy. The elastic dipole is minus the formation energy's slope in the strain, with the atoms' chemical potentials fixed. The relaxation volume is that energy's slope in the pressure, where 1 Å³ is 6.24 meV/GPa. It's the crystal's change of volume at a fixed number of sites. An atom's listed neighbours are only its nearest, and may leave out bonds that are over about a tenth longer. A charged defect's values depend on where its electrons go, and have the Fermi level tied to the valence band's top unless they name the conduction band. Where a strain splits either edge, dipoles and slopes take its mean, while the series takes the highest valence state and the lowest conduction one. Under biaxial strain the crystal is a film on the named plane with a free face, and under uniaxial stress a bar along the named direction with free sides, both by linear elasticity. The values hold only for the printed form and its copies under the host's symmetry. Any form on an unlike site or along an unlike bond wasn't strained, though it can lie close in energy and have slopes of the other sign.", "notes": ["By the search it can also take the charge -3, 0 and +1, at which it wasn't strained."], "host_crystal": {"space_group": "P2_1/c", "a_b_c_Å": {"HSE06": [5.15, 5.197, 5.323], "DD-r²SCAN": [5.135, 5.199, 5.305], "r²SCAN": [5.153, 5.225, 5.33]}, "β_in_HSE06_degrees": 99.6, "volume_per_atom_Å3": {"HSE06": 11.71, "DD-r²SCAN": 11.65, "r²SCAN": 11.8}, "bulk_modulus_GPa": {"HSE06": 203, "DD-r²SCAN": 185, "r²SCAN": 176}, "elastic_constants_in_HSE06_GPa": {"C11": 344, "C12": 177, "C13": 107, "C15": 45, "C22": 393, "C23": 170, "C25": -6, "C33": 293, "C35": 1, "C44": 87, "C46": -10, "C55": 92, "C66": 130}, "band_gap_eV": {"HSE06": 5.3, "DD-r²SCAN": 6.02, "r²SCAN": 4.15}, "gap_under_pressure_meV_per_GPa": {"HSE06": -3.6, "DD-r²SCAN": 1.9, "r²SCAN": 0.8}, "dipole_to_add_per_unit_charge_for_the_conduction_band_in_HSE06_eV": [0.1, 3.7, -3.5, 0.0, -2.1, 0.0]}, "states": [{"charge": -2, "net_spin_μB": 0, "structure_in_HSE06": {"point_group_within_0.1_Å": "1", "in_words": "One Mg has 5 O at 2.01 to 2.24 Å, and lies 0.15 Å from a site of Zr, which in the perfect crystal has 7 neighbours at a mean 2.15 Å. One Si has 4 O at 1.63 to 1.73 Å, and lies 0.81 Å from a site of Zr, which in the perfect crystal has 7 neighbours at a mean 2.15 Å. The host's other largest moves are O by 0.58 Å, O by 0.33 Å and O by 0.33 Å.", "nearest_atoms_Å": ["Mg 0.99 -0.42 0.95", "Si -0.98 0.42 -0.95", "O -0.11 -0.95 -1.13", "O -0.39 1.49 -2.05", "O -0.50 0.87 0.55", "O -2.60 0.94 -0.63", "O -0.27 -1.92 1.58", "O 1.66 1.08 2.28", "O 2.41 -1.49 -0.19", "O 2.13 -1.52 2.52"]}, "Bader_charges_and_volumes_in_HSE06": "Mg +1.77 e and 4.8 Å³; Si +3.27 e and 3.2 Å³; the perfect host's O -1.36 e and 12.7 Å³; the perfect host's Zr +2.73 e and 9.8 Å³", "elastic_dipole_eV": {"HSE06": [2.7, -5.6, 3.3, -1.3, 3.3, 5.8], "DD-r²SCAN": [3.8, -7.7, 6.9, -0.9, 2.9, 5.6], "r²SCAN": [3.7, -7.3, 6.5, -0.8, 3.0, 5.3]}, "relaxation_volume_Å3": {"HSE06": 1.0, "DD-r²SCAN": 4.0, "r²SCAN": 3.8}, "relaxation_volume_with_the_Fermi_level_at_the_conduction_band_Å3": {"HSE06": 2.2, "DD-r²SCAN": 3.4, "r²SCAN": 3.6}, "slopes_of_the_formation_energy": {"meV_per_%_of_biaxial_strain": {"(0 0 1)": {"HSE06": 74, "DD-r²SCAN": 120, "r²SCAN": 113}}, "meV_per_%_of_strain_under_uniaxial_stress": {"[1 0 0]": {"HSE06": -28, "DD-r²SCAN": -54, "r²SCAN": -48}}}}], "agreement_of_the_methods": "Each of the defect's volumes and slopes has 3 methods. Of the 4 that aren't close to zero, they agree on every sign, and their range is a median 43% of the largest size.", "series_in_HSE06": {"hydrostatic_pressure": {"volume_change_%": [-1.5, 0.0, 1.5], "pressure_GPa": [2.91, 0.0, -3.05], "band_gap_eV": [5.294, 5.296, 5.311], "charge_-2": {"change_in_formation_energy_meV": [39, 0, -14], "mean_distance_from_Mg_to_its_5_nearest_O_Å": [2.096, 2.107, 2.116], "mean_distance_from_Si_to_its_4_nearest_O_Å": [1.66, 1.659, 1.658]}}, "biaxial_strain_on_(0 0 1)": {"strain_%": [-2.0, -1.0, 0.0, 1.0, 2.0], "stress_GPa": [-8.19, -4.09, 0.0, 3.97, 7.74], "volume_change_per_unit_strain": 1.05, "band_gap_eV": [5.553, 5.396, 5.296, 5.226, 5.17], "rise_of_the_valence_top_beyond_its_mean_slope_meV": [-42, -12, 0, -10, -36], "charge_-2": {"change_in_formation_energy_meV": [-203, -88, 0, 58, 76], "mean_distance_from_Mg_to_its_5_nearest_O_Å": [2.096, 2.1, 2.107, 2.114, 2.123], "mean_distance_from_Si_to_its_4_nearest_O_Å": [1.653, 1.656, 1.659, 1.66, 1.661]}}, "uniaxial_stress_along_[1 0 0]": {"strain_%": [-1.0, 0.0, 1.0], "stress_GPa": [-2.3, 0.0, 2.43], "volume_change_per_unit_strain": 0.47, "band_gap_eV": [5.296, 5.296, 5.285], "charge_-2": {"change_in_formation_energy_meV": [30, 0, -28], "mean_distance_from_Mg_to_its_5_nearest_O_Å": [2.1, 2.107, 2.113], "mean_distance_from_Si_to_its_4_nearest_O_Å": [1.659, 1.659, 1.658]}}}, "run_times": ["HSE06 relaxation and search for lower states of the perfect supercell, in the DFT code (144 atoms): 37 s on one H200.", "HSE06 relaxation and search for lower states, in the DFT code (144 atoms): 36 s on one H100.", "HSE06 relaxations and searches for lower states under strain of the perfect supercell, in the DFT code, 2 runs (144 atoms): 54 to 107 s each on one H100.", "HSE06 relaxations and searches for lower states under strain of the perfect supercell, in the DFT code (144 atoms): 51 s on one H200.", "HSE06 relaxations and searches for lower states under strain, in the DFT code (144 atoms): 213 s on one H100.", "DD-r²SCAN relaxation and search for lower states of the perfect supercell, in the DFT code (144 atoms): 49 s on one H200.", "DD-r²SCAN relaxation and search for lower states, in the DFT code (144 atoms): 47 s on one H100.", "r²SCAN relaxation and search for lower states of the perfect supercell, in the DFT code (144 atoms): 147 s on 8 vCPUs (AMD EPYC).", "r²SCAN relaxation and search for lower states, in the DFT code (144 atoms): 275 s on 8 vCPUs (AMD EPYC 9755)."]}